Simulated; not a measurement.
{"property": "how strain changes a point defect's energies", "host": "silicon", "formula": "Si", "defect": "In on a site of Si paired with Te on a site of Si", "symbol": "In_Si–Te_Si", "method": "Plane-wave PAW DFT, in a supercell of 256 sites with one k-point away from Γ, Gaussian smearing of 0.01 eV and no symmetry, at 0 K and without vibrations, dispersion or spin–orbit coupling. Each charge starts from its own lowest site, structure and spin, which a search of many sites, rebonded shapes and random moves had found in r²SCAN and HSE06, without strain and with an older build. HSE06 relaxed the atoms to 0.005 eV/Å without strain, and to 0.01 at each strain of the series. DD-r²SCAN and r²SCAN each moved the atoms again, without strain. Each method has its own lattice and elastic constants, and its cutoff's middle is 390 eV in HSE06, 450 eV in DD-r²SCAN and 450 eV in r²SCAN. DD-r²SCAN is a dielectric-dependent global hybrid on r²SCAN, whose 8.5% of exact exchange is the inverse of r²SCAN's optical permittivity. G₀W₀ gives only the slope of the host's gap, on r²SCAN's orbitals and lattice and among 6×6×6 k-points, and warned that its gap or screening isn't converged. Each relaxed cell was searched for lower electronic states, with an open shell's net spin held. A strained one starts from the unstrained structure and magnetic order, so another form may come lower under strain. Dipoles come from the stress less the perfect supercell's, averaged over the defect's own symmetry. Charged formation energies have Kumagai and Oba's correction, with r²SCAN's static permittivity and its slope in the strain. Their dipoles take the band edge's own slope, in place of the program's estimated offset.", "known_error": "Against measurements, and as a share of their mean size, HSE06 missed the volumes of 12 dopants in Si, Ge, GaAs and diamond by 20% on average, the pressure shifts of 16 levels in Si, Ge, GaAs and InP by 19%, and the traceless dipoles of 6 defects in Si and diamond by 26%, with every clear sign right. Most of those levels' shifts are largely the band's own. No other host was checked, and so no oxide or nitride.", "definitions": "Strain and stress are positive in tension. The conventional cell's a lies along x and its b in the plane of x and y, and tensors are listed as xx, yy, zz, yz, xz and xy. The elastic dipole is minus the formation energy's slope in the strain, with the atoms' chemical potentials fixed. The relaxation volume is that energy's slope in the pressure, where 1 Å³ is 6.24 meV/GPa. It's the crystal's change of volume at a fixed number of sites. An atom's listed neighbours are only its nearest, and may leave out bonds that are over about a tenth longer. A charged defect's values depend on where its electrons go, and have the Fermi level tied to the valence band's top unless they name the conduction band. Where a strain splits either edge, dipoles and slopes take its mean, while the series takes the highest valence state and the lowest conduction one. Under biaxial strain the crystal is a film on the named plane with a free face, and under uniaxial stress a bar along the named direction with free sides, both by linear elasticity. Slopes are for the printed orientation under each equivalent plane or direction. The series takes at each sign the one that lowers the energy most, as if the defect could turn. Each charge is oriented and turned by itself, so the difference of two charges' printed slopes needn't be a level's.", "notes": [], "host_crystal": {"space_group": "Fd-3m", "a_b_c_Å": {"HSE06": [5.439, 5.439, 5.439], "DD-r²SCAN": [5.438, 5.438, 5.438], "r²SCAN": [5.444, 5.444, 5.444]}, "volume_per_atom_Å3": {"HSE06": 20.11, "DD-r²SCAN": 20.1, "r²SCAN": 20.17}, "bulk_modulus_GPa": {"HSE06": 98, "DD-r²SCAN": 99, "r²SCAN": 97}, "elastic_constants_in_HSE06_GPa": {"C11": 169, "C12": 63, "C44": 81}, "band_gap_eV": {"HSE06": 1.14, "DD-r²SCAN": 1.13, "r²SCAN": 0.77}, "gap_under_pressure_meV_per_GPa": {"HSE06": -17.8, "DD-r²SCAN": -17.0, "r²SCAN": -17.7, "G₀W₀": -15.4}, "dipole_to_add_per_unit_charge_for_the_conduction_band_in_HSE06_eV": [-1.7, -1.7, -1.7, 0.0, 0.0, 0.0]}, "states": [{"charge": 1, "net_spin_μB": 0, "structure_in_HSE06": {"point_group_within_0.04_Å": "3m", "in_words": "One Te has 3 Si at 2.58 Å and 1 In at 2.85 Å, and lies on a site of Si, which in the perfect crystal has 4 neighbours at a mean 2.35 Å. One In has 3 Si at 2.49 Å and 1 Te at 2.85 Å, and lies 0.37 Å from a site of Si, which in the perfect crystal has 4 neighbours at a mean 2.35 Å.", "nearest_atoms_Å": ["In -0.82 0.82 0.82", "Te 0.82 -0.82 -0.82", "Si 0.90 2.10 2.10", "Si -2.10 2.10 -0.90", "Si -2.10 -0.90 2.10", "Si -0.74 -2.27 -2.27", "Si 2.27 0.74 -2.27", "Si 2.27 -2.27 0.74"]}, "Bader_charges_and_volumes_in_HSE06": "Te -0.75 e and 33.8 Å³; In +0.35 e and 23.1 Å³", "elastic_dipole_eV": {"HSE06": [14.6, 14.6, 14.6, -0.6, 0.6, 0.6], "DD-r²SCAN": [14.8, 14.8, 14.8, -0.7, 0.7, 0.7], "r²SCAN": [14.7, 14.7, 14.7, -0.7, 0.7, 0.7]}, "relaxation_volume_Å3": {"HSE06": 24.0, "DD-r²SCAN": 24.0, "r²SCAN": 24.4}, "relaxation_volume_with_the_Fermi_level_at_the_conduction_band_Å3": {"HSE06": 21.1, "DD-r²SCAN": 21.3, "r²SCAN": 21.5}, "slopes_of_the_formation_energy": {"meV_per_%_of_biaxial_strain": {"(0 0 1), (0 1 0), (1 0 0)": {"HSE06": -184, "DD-r²SCAN": -188, "r²SCAN": -186}}, "meV_per_%_of_strain_under_uniaxial_stress": {"[1 1 0], [1 0 1], [0 1 -1]": {"HSE06": -93, "DD-r²SCAN": -95, "r²SCAN": -94}, "[1 -1 0], [1 0 -1], [0 1 1]": {"HSE06": -79, "DD-r²SCAN": -81, "r²SCAN": -80}}}}, {"charge": 0, "net_spin_μB": 1, "structure_in_HSE06": {"point_group_within_0.04_Å": "3m", "in_words": "One In has 3 Si at 2.50 Å and 1 Te at 2.84 Å, and lies 0.28 Å from a site of Si, which in the perfect crystal has 4 neighbours at a mean 2.35 Å. One Te has 3 Si at 2.61 Å and 1 In at 2.84 Å, and lies 0.20 Å from a site of Si, which in the perfect crystal has 4 neighbours at a mean 2.35 Å. The host's other largest moves are Si by 0.32 Å, Si by 0.32 Å and Si by 0.31 Å.", "nearest_atoms_Å": ["Te -0.82 0.82 0.82", "In 0.82 -0.82 -0.82", "Si -0.85 -2.13 -2.13", "Si 2.13 0.85 -2.13", "Si 2.13 -2.13 0.85", "Si 0.84 2.25 2.25", "Si -2.25 2.25 -0.84", "Si -2.25 -0.84 2.25"]}, "Bader_charges_and_volumes_in_HSE06": "In +0.36 e and 23.3 Å³; Te -0.63 e and 33.4 Å³", "elastic_dipole_eV": {"HSE06": [13.7, 13.7, 13.7, -2.2, 2.2, 2.2], "DD-r²SCAN": [14.0, 14.0, 14.0, -2.2, 2.2, 2.2], "r²SCAN": [13.8, 13.8, 13.8, -2.1, 2.1, 2.1]}, "relaxation_volume_Å3": {"HSE06": 22.4, "DD-r²SCAN": 22.7, "r²SCAN": 22.8}, "slopes_of_the_formation_energy": {"meV_per_%_of_biaxial_strain": {"(0 0 1), (0 1 0), (1 0 0)": {"HSE06": -172, "DD-r²SCAN": -177, "r²SCAN": -175}}, "meV_per_%_of_strain_under_uniaxial_stress": {"[1 1 0], [1 0 1], [0 1 -1]": {"HSE06": -104, "DD-r²SCAN": -107, "r²SCAN": -105}, "[1 -1 0], [1 0 -1], [0 1 1]": {"HSE06": -58, "DD-r²SCAN": -59, "r²SCAN": -59}}}}], "levels": [{"transition": "(+1/0)", "above_the_valence_band_eV": {"HSE06": 1.06, "DD-r²SCAN": 0.98, "r²SCAN": 0.72}, "growth_of_its_distance_from_the_valence_band_meV_per_GPa": {"HSE06": -10, "DD-r²SCAN": -8, "r²SCAN": -10}, "growth_of_its_distance_from_the_conduction_band_meV_per_GPa": {"HSE06": -8, "DD-r²SCAN": -9, "r²SCAN": -8}}], "agreement_of_the_methods": "Each of the defect's volumes and slopes has 3 methods. Of the 11 that aren't close to zero, they agree on every sign, and their range is a median 2% of the largest size. They agree on the order of the charges' volumes.", "series_in_HSE06": {"hydrostatic_pressure": {"volume_change_%": [-1.5, 0.0, 1.5], "pressure_GPa": [1.52, 0.0, -1.42], "band_gap_eV": [1.109, 1.136, 1.162], "charge_+1": {"change_in_formation_energy_meV": [222, 0, -217], "the_same_at_the_conduction_band_meV": [195, 0, -191], "mean_distance_from_Te_to_its_3_nearest_Si_Å": [2.567, 2.579, 2.591], "mean_distance_from_In_to_its_3_nearest_Si_Å": [2.484, 2.494, 2.504]}, "charge_0": {"change_in_formation_energy_meV": [207, 0, -204], "mean_distance_from_In_to_its_3_nearest_Si_Å": [2.486, 2.497, 2.508], "mean_distance_from_Te_to_its_3_nearest_Si_Å": [2.596, 2.61, 2.623]}, "(+1/0)_above_the_valence_band_eV": [1.042, 1.057, 1.07]}, "biaxial_strain_on_(0 0 1)_unless_another_is_named": {"strain_%": [-2.0, -1.0, 0.0, 1.0, 2.0], "stress_GPa": [-3.92, -1.9, 0.0, 1.8, 3.49], "volume_change_per_unit_strain": 1.26, "band_gap_eV": [0.89, 1.015, 1.136, 0.965, 0.799], "rise_of_the_valence_top_beyond_its_mean_slope_meV": [97, 46, 0, 86, 169], "what_spin–orbit_coupling_would_add_to_that_rise_meV": [0, 0, 0, -14, -16], "charge_+1": {"change_in_formation_energy_meV": [459, 228, 0, -100, -206], "the_same_at_the_conduction_band_meV": [213, 107, 0, -271, -543], "mean_distance_from_Te_to_its_3_nearest_Si_Å": [2.559, 2.569, 2.579, 2.589, 2.599], "mean_distance_from_In_to_its_3_nearest_Si_Å": [2.477, 2.486, 2.494, 2.503, 2.512]}, "charge_0": {"change_in_formation_energy_meV": [300, 160, 0, -188, -405], "mean_distance_from_In_to_its_3_nearest_Si_Å": [2.48, 2.488, 2.497, 2.506, 2.515], "mean_distance_from_Te_to_its_3_nearest_Si_Å": [2.583, 2.597, 2.61, 2.619, 2.623]}, "(+1/0)_above_the_valence_band_eV": [0.899, 0.988, 1.057, 0.969, 0.858], "notes": ["At -2%, +1% and +2%, (+1/0) lies in the conduction band, so the charge 0 isn't stable in the gap there, though the supercell holds it."]}, "uniaxial_stress_along_[1 1 0]_unless_another_is_named": {"strain_%": [-1.0, 0.0, 1.0], "stress_GPa": [-1.76, 0.0, 1.7], "volume_change_per_unit_strain": 0.59, "band_gap_eV": [1.027, 1.136, 1.048], "rise_of_the_valence_top_beyond_its_mean_slope_meV": [74, 0, 40], "what_spin–orbit_coupling_would_add_to_that_rise_meV": [-13, 0, -5], "charge_+1": {"direction": ["[1 -1 0]", null, "[1 1 0]"], "change_in_formation_energy_meV": [152, 0, -55], "the_same_at_the_conduction_band_meV": [43, 0, -143], "mean_distance_from_Te_to_its_3_nearest_Si_Å": [2.576, 2.579, 2.586], "mean_distance_from_In_to_its_3_nearest_Si_Å": [2.492, 2.494, 2.5]}, "charge_0": {"direction": ["[1 -1 0]", null, "[1 1 0]"], "change_in_formation_energy_meV": [53, 0, -120], "mean_distance_from_In_to_its_3_nearest_Si_Å": [2.495, 2.497, 2.503], "mean_distance_from_Te_to_its_3_nearest_Si_Å": [2.606, 2.61, 2.614]}, "(+1/0)_above_the_valence_band_eV": [0.959, 1.057, 0.992]}}, "run_times": ["HSE06 relaxation and search for lower states of the perfect supercell, in the DFT code (256 atoms): 30 s on one H200.", "HSE06 relaxation and search for lower states, in the DFT code, 2 runs (256 atoms): 41 to 51 s each on one H100.", "HSE06 relaxations and searches for lower states under strain of the perfect supercell, in the DFT code, 2 runs (256 atoms): 59 to 105 s each on one H100.", "HSE06 relaxations and searches for lower states under strain of the perfect supercell, in the DFT code, 2 runs (256 atoms): 61 to 65 s each on one H200.", "HSE06 relaxations and searches for lower states under strain, in the DFT code, 2 runs (256 atoms): 271 to 292 s each on one H100.", "DD-r²SCAN relaxation and search for lower states of the perfect supercell, in the DFT code (256 atoms): 47 s on one H200.", "DD-r²SCAN relaxation and search for lower states, in the DFT code, 2 runs (256 atoms): 54 to 100 s each on one H100.", "r²SCAN relaxation and search for lower states of the perfect supercell, in the DFT code (256 atoms): 158 s on 16 vCPUs (AMD EPYC).", "r²SCAN relaxation and search for lower states, in the DFT code, 2 runs (256 atoms): 264 to 1,143 s each on 16 vCPUs (AMD EPYC 9755)."]}